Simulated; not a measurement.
{"property": "how strain changes a point defect's energies", "host": "polar Hf0.5Zr0.5O2 with its cations ordered", "formula": "HfZrO4", "defect": "W on a site of Hf paired with a vacancy of Zr", "symbol": "W_Hf–v_Zr", "method": "Plane-wave PAW DFT, in a supercell of 144 sites with one k-point away from Γ, Gaussian smearing of 0.01 eV and no symmetry, at 0 K and without vibrations, dispersion or spin–orbit coupling. Each charge starts from its own lowest site, structure and spin, which a search of many sites, rebonded shapes and random moves had found in r²SCAN and HSE06, without strain and with an older build. HSE06 relaxed the atoms to 0.005 eV/Å without strain, and to 0.01 at each strain of the series. DD-r²SCAN and r²SCAN each moved the atoms again, without strain. Each method has its own lattice and elastic constants, and its cutoff's middle is 510 eV in HSE06, 570 eV in DD-r²SCAN and 570 eV in r²SCAN. DD-r²SCAN is a dielectric-dependent global hybrid on r²SCAN, whose 20.5% of exact exchange is the inverse of r²SCAN's optical permittivity. Each relaxed cell was searched for lower electronic states, with an open shell's net spin held. A strained one starts from the unstrained structure and magnetic order, so another form may come lower under strain. Dipoles come from the stress less the perfect supercell's, averaged over the defect's own symmetry. Charged formation energies have Kumagai and Oba's correction, with r²SCAN's static permittivity and its slope in the strain. Their dipoles take the band edge's own slope, in place of the program's estimated offset.", "known_error": "Against measurements, and as a share of their mean size, HSE06 missed the volumes of 12 dopants in Si, Ge, GaAs and diamond by 20% on average, the pressure shifts of 16 levels in Si, Ge, GaAs and InP by 19%, and the traceless dipoles of 6 defects in Si and diamond by 26%, with every clear sign right. Most of those levels' shifts are largely the band's own. No other host was checked, and so no oxide or nitride.", "definitions": "Strain and stress are positive in tension. The conventional cell's a lies along x and its b in the plane of x and y, and tensors are listed as xx, yy, zz, yz, xz and xy. The elastic dipole is minus the formation energy's slope in the strain, with the atoms' chemical potentials fixed. The relaxation volume is that energy's slope in the pressure, where 1 Å³ is 6.24 meV/GPa. It's the crystal's change of volume at a fixed number of sites. An atom's listed neighbours are only its nearest, and may leave out bonds that are over about a tenth longer. So these volumes and the series leave out the new site that a vacancy's atom may take elsewhere, which its formation volume and enthalpy would include. A charged defect's values depend on where its electrons go, and have the Fermi level tied to the valence band's top unless they name the conduction band. Where a strain splits either edge, dipoles and slopes take its mean, while the series takes the highest valence state and the lowest conduction one. Under biaxial strain the crystal is a film on the named plane with a free face, and under uniaxial stress a bar along the named direction with free sides, both by linear elasticity. The values hold only for the printed form and its copies under the host's symmetry. Any form on an unlike site or along an unlike bond wasn't strained, though it can lie close in energy and have slopes of the other sign.", "notes": ["By the search it can also take the charge -8, -7, 0 and +1, at which it wasn't strained.", "All the methods share a supercell and k-point that needn't have the host's symmetry. Where an unpaired electron has nearly equal orbitals to choose from, that can pick one or turn the dipole.", "In HSE06 the correction for the charge's images gives +3 Å³ of the relaxation volume of the charge -4, which is less sure for that."], "host_crystal": {"space_group": "Pc", "a_b_c_Å": {"HSE06": [5.256, 5.046, 5.072], "DD-r²SCAN": [5.242, 5.034, 5.059], "r²SCAN": [5.265, 5.051, 5.078]}, "β_in_HSE06_degrees": 90.2, "volume_per_atom_Å3": {"HSE06": 11.21, "DD-r²SCAN": 11.13, "r²SCAN": 11.25}, "bulk_modulus_GPa": {"HSE06": 215, "DD-r²SCAN": 227, "r²SCAN": 214}, "elastic_constants_in_HSE06_GPa": {"C11": 370, "C12": 141, "C13": 105, "C22": 415, "C23": 132, "C25": 3, "C33": 406, "C35": 3, "C44": 95, "C46": -2, "C55": 88, "C66": 130}, "band_gap_eV": {"HSE06": 5.63, "DD-r²SCAN": 6.36, "r²SCAN": 4.47}, "gap_under_pressure_meV_per_GPa": {"HSE06": 10.9, "DD-r²SCAN": 13.5, "r²SCAN": 13.0}, "dipole_to_add_per_unit_charge_for_the_conduction_band_in_HSE06_eV": [-0.3, 3.6, 4.3, 0.0, 0.6, 0.0]}, "states": [{"charge": -2, "net_spin_μB": 0, "structure_in_HSE06": {"point_group_within_0.1_Å": "1", "in_words": "One W has 2 O at 1.75 to 1.81 Å, 3 O at 1.96 to 2.02 Å and 1 O at 2.22 Å, and lies 0.21 Å from a site of Hf, which in the perfect crystal has 7 neighbours at a mean 2.15 Å. A site of Zr, which in the perfect crystal has 7 neighbours at a mean 2.16 Å, is empty, with 7 O at 2.18 to 2.52 Å from its middle. The host's other largest moves are O by 0.44 Å and O by 0.30 Å.", "nearest_atoms_Å": ["W 0.23 -1.29 -1.21", "O 0.66 -0.47 0.28", "O -0.72 0.01 -2.02", "O -1.07 -2.39 -0.24", "O 1.85 -0.43 -1.98", "O 1.03 -2.63 -2.48", "O 1.44 -2.75 -0.04", "O 1.29 2.35 2.53", "O -2.10 0.20 0.38", "O -1.55 2.77 2.58", "O -1.48 2.84 -0.19", "O 1.50 2.46 -0.18", "O -0.81 0.30 3.45"]}, "Bader_charges_and_volumes_in_HSE06": "W +3.17 e and 8.8 Å³; the perfect host's Hf +2.78 e and 9.7 Å³; the perfect host's O -1.38 e and 11.9 Å³; the perfect host's Zr +2.74 e and 9.8 Å³", "elastic_dipole_eV": {"HSE06": [8.6, 7.5, 11.4, 2.0, -0.4, -2.5], "DD-r²SCAN": [6.2, 6.2, 10.2, 1.3, -0.9, -2.9], "r²SCAN": [5.9, 6.0, 10.2, 1.3, -0.7, -2.6]}, "relaxation_volume_Å3": {"HSE06": 6.9, "DD-r²SCAN": 5.4, "r²SCAN": 5.6}, "relaxation_volume_with_the_Fermi_level_at_the_conduction_band_Å3": {"HSE06": 3.4, "DD-r²SCAN": 1.1, "r²SCAN": 1.4}, "slopes_of_the_formation_energy": {"meV_per_%_of_biaxial_strain": {"(0 0 1)": {"HSE06": -95, "DD-r²SCAN": -63, "r²SCAN": -58}}, "meV_per_%_of_strain_under_uniaxial_stress": {"[1 0 0]": {"HSE06": -45, "DD-r²SCAN": -25, "r²SCAN": -23}}}}, {"charge": -3, "net_spin_μB": 1, "structure_in_HSE06": {"point_group_within_0.04_Å": "1", "in_words": "One W has 1 O at 1.76 Å, 5 O at 1.95 to 2.23 Å and 1 O at 2.46 Å, and lies 0.17 Å from a site of Hf, which in the perfect crystal has 7 neighbours at a mean 2.15 Å. A site of Zr, which in the perfect crystal has 7 neighbours at a mean 2.16 Å, is empty, with 7 O at 2.21 to 2.54 Å from its middle. The host's other largest moves are O by 0.47 Å. The largest moments, in μB, are 0.77 on W.", "nearest_atoms_Å": ["W 0.22 -1.30 -1.22", "O 0.64 -0.52 0.30", "O -0.74 0.15 -2.08", "O 1.82 -0.34 -2.07", "O 1.09 -2.65 -2.52", "O -1.20 -2.38 -0.12", "O 1.39 -2.80 -0.05", "O 1.30 2.36 2.54", "O -2.10 0.23 0.42", "O -1.54 2.78 2.59", "O -1.45 2.85 -0.17", "O -1.49 -2.41 -2.61", "O 1.50 2.47 -0.17", "O -0.78 0.32 3.49"]}, "Bader_charges_and_volumes_in_HSE06": "W +2.82 e and 10.0 Å³", "elastic_dipole_eV": {"HSE06": [1.9, 10.6, 12.2, 0.0, -2.0, -1.0], "DD-r²SCAN": [1.2, 10.3, 12.0, -0.5, -2.5, -1.3], "r²SCAN": [0.8, 9.6, 11.8, -0.5, -2.3, -1.1]}, "relaxation_volume_Å3": {"HSE06": 5.9, "DD-r²SCAN": 5.4, "r²SCAN": 5.4}, "relaxation_volume_with_the_Fermi_level_at_the_conduction_band_Å3": {"HSE06": 0.6, "DD-r²SCAN": -1.1, "r²SCAN": -0.8}, "slopes_of_the_formation_energy": {"meV_per_%_of_biaxial_strain": {"(0 0 1)": {"HSE06": -55, "DD-r²SCAN": -42, "r²SCAN": -33}}, "meV_per_%_of_strain_under_uniaxial_stress": {"[1 0 0]": {"HSE06": 32, "DD-r²SCAN": 41, "r²SCAN": 42}}}}, {"charge": -4, "net_spin_μB": 2, "structure_in_HSE06": {"point_group_within_0.04_Å": "1", "in_words": "One W has 1 O at 1.92 Å and 6 O at 2.10 to 2.28 Å, and lies on a site of Hf, which in the perfect crystal has 7 neighbours at a mean 2.15 Å. A site of Zr, which in the perfect crystal has 7 neighbours at a mean 2.16 Å, is empty, with 7 O at 2.18 to 2.50 Å from its middle. The host's other largest moves are O by 0.42 Å, O by 0.32 Å and O by 0.31 Å. The largest moments, in μB, are 1.52 on W.", "nearest_atoms_Å": ["W -1.13 -0.01 -1.25", "O -0.77 1.12 0.26", "O -2.10 1.66 -2.06", "O -0.14 -1.51 -0.16", "O -2.62 -0.90 -0.05", "O 0.52 1.04 -2.10", "O -0.12 -1.31 -2.60", "O 2.07 1.81 0.46", "O -2.72 -0.98 -2.56", "O 2.66 -1.04 2.58", "O -0.20 -1.46 2.61", "O 2.85 -1.15 -0.14", "O 0.56 0.99 3.48"]}, "Bader_charges_and_volumes_in_HSE06": "W +2.50 e and 11.1 Å³", "elastic_dipole_eV": {"HSE06": [1.0, 15.6, 17.0, -0.5, -1.9, 0.7], "DD-r²SCAN": [1.2, 15.9, 17.6, -0.1, -2.2, 0.8], "r²SCAN": [0.4, 14.6, 17.1, -0.2, -2.2, 0.7]}, "relaxation_volume_Å3": {"HSE06": 7.9, "DD-r²SCAN": 8.0, "r²SCAN": 7.8}, "relaxation_volume_with_the_Fermi_level_at_the_conduction_band_Å3": {"HSE06": 0.9, "DD-r²SCAN": -0.7, "r²SCAN": -0.6}, "slopes_of_the_formation_energy": {"meV_per_%_of_biaxial_strain": {"(0 0 1)": {"HSE06": -67, "DD-r²SCAN": -65, "r²SCAN": -47}}, "meV_per_%_of_strain_under_uniaxial_stress": {"[1 0 0]": {"HSE06": 64, "DD-r²SCAN": 67, "r²SCAN": 70}}}}], "levels": [{"transition": "(-2/-3)", "above_the_valence_band_eV": {"HSE06": 3.6, "DD-r²SCAN": 3.86, "r²SCAN": 2.96}, "growth_of_its_distance_from_the_valence_band_meV_per_GPa": {"HSE06": -6, "DD-r²SCAN": 0, "r²SCAN": -1}, "growth_of_its_distance_from_the_conduction_band_meV_per_GPa": {"HSE06": 17, "DD-r²SCAN": 13, "r²SCAN": 14}}, {"transition": "(-3/-4)", "notes": ["These charges' lowest forms are different centres, on unlike sites, along unlike axes or with their parts exchanged. So this level and its shifts hold only if the defect can move from one to the other."], "above_the_valence_band_eV": {"HSE06": 4.48, "DD-r²SCAN": 4.77, "r²SCAN": 3.76}, "growth_of_its_distance_from_the_valence_band_meV_per_GPa": {"HSE06": 13, "DD-r²SCAN": 16, "r²SCAN": 15}, "growth_of_its_distance_from_the_conduction_band_meV_per_GPa": {"HSE06": -2, "DD-r²SCAN": -3, "r²SCAN": -2}}], "agreement_of_the_methods": "Each of the defect's volumes and slopes has 3 methods. Of the 15 that aren't close to zero, they differ on the sign of 3 (the volume of the charge -3 at the conduction band, the volume of the charge -4 at the conduction band and the shift of (-2/-3) from the valence band), and their range is a median 29% of the largest size. They differ on the order of the charges' volumes.", "series_in_HSE06": {"hydrostatic_pressure": {"volume_change_%": [-1.5, 0.0, 1.5], "pressure_GPa": [3.38, 0.0, -3.06], "band_gap_eV": [5.668, 5.627, 5.598], "charge_-2": {"change_in_formation_energy_meV": [102, 0, -157], "mean_distance_from_W_to_its_3_nearest_O_Å": [1.854, 1.841, 1.833], "mean_distance_from_an_empty_site_of_Zr_to_its_neighbours_Å": [2.359, 2.376, 2.398]}, "charge_-3": {"change_in_formation_energy_meV": [99, 0, -126], "mean_distance_from_W_to_its_2_nearest_O_Å": [1.857, 1.855, 1.854], "mean_distance_from_an_empty_site_of_Zr_to_its_neighbours_Å": [2.362, 2.38, 2.4]}, "charge_-4": {"change_in_formation_energy_meV": [148, 0, -153], "mean_distance_from_W_to_its_6_nearest_O_Å": [2.072, 2.078, 2.084], "mean_distance_from_an_empty_site_of_Zr_to_its_neighbours_Å": [2.365, 2.387, 2.412]}, "(-2/-3)_above_the_valence_band_eV": [3.599, 3.601, 3.632], "(-3/-4)_between_different_centres_above_the_valence_band_eV": [4.529, 4.479, 4.453]}, "biaxial_strain_on_(0 0 1)": {"strain_%": [-2.0, -1.0, 0.0, 1.0, 2.0], "stress_GPa": [-10.21, -4.89, 0.0, 4.36, 8.01], "volume_change_per_unit_strain": 1.42, "band_gap_eV": [5.648, 5.638, 5.627, 5.625, 5.643], "rise_of_the_valence_top_beyond_its_mean_slope_meV": [0, -1, 0, -4, -19], "charge_-2": {"change_in_formation_energy_meV": [-44, 33, 0, -135, -339], "mean_distance_from_W_to_its_3_nearest_O_Å": [1.863, 1.855, 1.841, 1.832, 1.826], "mean_distance_from_an_empty_site_of_Zr_to_its_neighbours_Å": [2.349, 2.362, 2.376, 2.395, 2.42]}, "charge_-3": {"change_in_formation_energy_meV": [-56, 15, 0, -82, -215], "mean_distance_from_W_to_its_2_nearest_O_Å": [1.856, 1.856, 1.855, 1.854, 1.856], "mean_distance_from_an_empty_site_of_Zr_to_its_neighbours_Å": [2.35, 2.364, 2.38, 2.397, 2.416]}, "charge_-4": {"change_in_formation_energy_meV": [-20, 30, 0, -76, -170], "mean_distance_from_W_to_its_6_nearest_O_Å": [2.064, 2.071, 2.078, 2.084, 2.087], "mean_distance_from_an_empty_site_of_Zr_to_its_neighbours_Å": [2.354, 2.369, 2.387, 2.408, 2.429]}, "(-2/-3)_above_the_valence_band_eV": [3.589, 3.584, 3.601, 3.654, 3.725], "(-3/-4)_between_different_centres_above_the_valence_band_eV": [4.515, 4.494, 4.479, 4.486, 4.525]}, "uniaxial_stress_along_[1 0 0]": {"strain_%": [-1.0, 0.0, 1.0], "stress_GPa": [-3.24, 0.0, 2.98], "volume_change_per_unit_strain": 0.55, "band_gap_eV": [5.607, 5.627, 5.648], "charge_-2": {"change_in_formation_energy_meV": [20, 0, -66], "mean_distance_from_W_to_its_3_nearest_O_Å": [1.854, 1.841, 1.833], "mean_distance_from_an_empty_site_of_Zr_to_its_neighbours_Å": [2.372, 2.376, 2.382]}, "charge_-3": {"change_in_formation_energy_meV": [-46, 0, 15], "mean_distance_from_W_to_its_2_nearest_O_Å": [1.859, 1.855, 1.851], "mean_distance_from_an_empty_site_of_Zr_to_its_neighbours_Å": [2.375, 2.38, 2.385]}, "charge_-4": {"change_in_formation_energy_meV": [-72, 0, 52], "mean_distance_from_W_to_its_6_nearest_O_Å": [2.077, 2.078, 2.079], "mean_distance_from_an_empty_site_of_Zr_to_its_neighbours_Å": [2.379, 2.387, 2.396]}, "(-2/-3)_above_the_valence_band_eV": [3.536, 3.601, 3.682], "(-3/-4)_between_different_centres_above_the_valence_band_eV": [4.453, 4.479, 4.517]}}, "run_times": ["HSE06 relaxation and search for lower states of the perfect supercell, in the DFT code (144 atoms): 38 s on one H100.", "HSE06 relaxation and search for lower states, in the DFT code, 3 runs (143 atoms): 36 to 51 s each on one H100.", "HSE06 relaxations and searches for lower states under strain of the perfect supercell, in the DFT code, 2 runs (144 atoms): 71 to 140 s each on one H200.", "HSE06 relaxations and searches for lower states under strain of the perfect supercell, in the DFT code (144 atoms): 72 s on one H100.", "HSE06 relaxations and searches for lower states under strain, in the DFT code, 3 runs (143 atoms): 283 to 312 s each on one H100.", "DD-r²SCAN relaxation and search for lower states of the perfect supercell, in the DFT code (144 atoms): 51 s on one H100.", "DD-r²SCAN relaxation and search for lower states, in the DFT code, 3 runs (143 atoms): 47 to 61 s each on one H100.", "r²SCAN relaxation and search for lower states of the perfect supercell, in the DFT code (144 atoms): 185 s on 8 vCPUs (AMD EPYC).", "r²SCAN relaxation and search for lower states, in the DFT code, 3 runs (143 atoms): 250 to 839 s each on 8 vCPUs (AMD EPYC, Intel Xeon)."]}